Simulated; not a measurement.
{"subject": "Segregation of Mg to the Σ9 (114)[1-10] symmetric tilt boundary of Cu (fcc)", "series": ["Guests at the Σ9 (114)[1-10] symmetric tilt boundary of Cu (fcc), in which the guest changes", "Mg at the grain boundaries of Cu (fcc), in which the boundary changes", "Mg at the Σ9 (114)[1-10] symmetric tilt boundary of fcc metals, in which the host changes"], "method": "Plane-wave PAW r²SCAN, at a cutoff of 450 eV, with no spin–orbit coupling, zero-point energy or entropy. The periodic cell has 216 sites and one guest for every 1.08 nm² of the boundary, 10.1 Å from its images. Its size is fixed, and its second boundary, whose atoms are held, is 11.5 Å away. The learned potential PET-MAD proposed forms at the boundary from 24 starts. r²SCAN relaxed 7 of those forms, mostly the likeliest to be lowest. The perfect crystal, in a cell of 108 sites, was searched likewise. The starts had the guest both on sites and in holes, and an atom that it replaces goes to the perfect crystal. A guest beside a vacancy wasn't tried, and a large one may lie lower there. Relaxations ran to 0.015 eV/Å, looser than the program's default, on 4 k-points with a Gaussian smearing of 0.25 eV. Each energy is a single point on 24 k-points, at a smearing of 0.15 eV, with a search for lower electronic states, extrapolated to no smearing. In those the program solves a few k-points and interpolates to the rest, which isn't its default, and the search's trials take a coarser mesh. The other cells' meshes are about as dense. The other methods are such single points on r²SCAN's lowest structures, scaled to their own volume of Cu: PBEsol (360 eV, lengths × 0.9964) and RPBE (360 eV, lengths × 1.0269). Neighbours are an element's atoms up to 1.25 times as far as its nearest. A segregation energy is a form's energy less that of the guest's lowest form in the perfect crystal, so a negative one means that the boundary binds it. Whether the guest would dissolve or precipitate isn't tested.", "known_errors": "In our tests on 14 cases in metals, twice the area moved the lowest segregation energy by 0.04 eV on average (6% of the mean size, and at most 0.20 eV), and the change in the work of separation by 0.05 eV on average (5% of the mean size, and at most 0.39 eV). Harder searches on other potentials found a form over 0.05 eV lower, in the bulk or at the boundary, in none of 40 random cases, and on the faces in 1 of 40.", "lab_check": "This sort missed its lab check, of segregation energies in metals. Differences between guests' enthalpies in one metal were off by 0.43 eV, or 139% of their measured size. The median of three of our higher-energy boundaries stood for a polycrystal. Ours is the lowest site's energy at 0 K, while a measurement is made hot, and averages over many sites.", "clean_boundary": {"method": "r²SCAN", "crystal": "fcc", "sigma": 9, "disorientation_deg": 38.94, "energy_J_m2": 0.664, "excess_volume_A": 0.12, "work_of_separation_J_m2": 3.12, "roomiest_hole_radius_A": 1.9, "roomiest_hole_radius_in_the_bulk_A": 1.79, "repeat_in_coincidence_cells": 1, "found_by": "A search of 12,279 trials on interatomic potentials, ranked by the learned PET-MAD, varied the grains' slide, the boundary's number of atoms and its repeat, at the crystal's composition. r²SCAN relaxed the lowest candidates, and this is the lowest of those that ended soundly, or the simplest that ties with it."}, "in_the_perfect_crystal": [{"form": "in place of Cu", "r²SCAN": {"site_without_the_guest": {"neighbours": "12 Cu at a mean 2.53 Å", "Voronoi_volume_A3": 11.4}, "guest_to_neighbours_A": {"Cu": [2.58, 2.58, 2.58, 2.58, 2.58, 2.58, 2.58, 2.58, 2.58, 2.58, 2.58, 2.58]}, "guest_Voronoi_volume_A3": 12.2, "largest_move_of_the_host_A": 0.05, "guest_Bader_charge_e": 1.59}}], "at_the_boundary": [{"form": "in place of Cu, 2.0 Å from the plane (the roomiest site)", "such_places_per_nm2": 7.37, "r²SCAN": {"site_without_the_guest": {"neighbours": "13 Cu at a mean 2.64 Å", "Voronoi_volume_A3": 12.6}, "guest_to_neighbours_A": {"Cu": [2.61, 2.61, 2.67, 2.68, 2.71, 2.72, 2.73, 2.73, 2.73, 2.73, 2.73, 2.74, 2.74]}, "guest_Voronoi_volume_A3": 13.6, "largest_move_of_the_host_A": 0.11, "guest_Bader_charge_e": 1.59, "segregation_energy_eV": -0.5}}, {"form": "in place of Cu, 3.6 Å from the plane", "such_places_per_nm2": 7.37, "r²SCAN": {"site_without_the_guest": {"neighbours": "12 Cu at a mean 2.56 Å", "Voronoi_volume_A3": 11.7}, "guest_to_neighbours_A": {"Cu": [2.47, 2.58, 2.58, 2.58, 2.59, 2.59, 2.64, 2.65, 2.68, 2.69, 2.69, 2.69]}, "guest_Voronoi_volume_A3": 12.7, "largest_move_of_the_host_A": 0.11, "guest_Bader_charge_e": 1.59, "segregation_energy_eV": -0.13}}, {"form": "in place of Cu, 1.0 Å from the plane", "such_places_per_nm2": 7.37, "r²SCAN": {"site_without_the_guest": {"neighbours": "12 Cu at a mean 2.55 Å", "Voronoi_volume_A3": 11.6}, "guest_to_neighbours_A": {"Cu": [2.5, 2.5, 2.52, 2.57, 2.57, 2.58, 2.58, 2.7, 2.71, 2.71, 2.71, 2.71]}, "guest_Voronoi_volume_A3": 12.5, "largest_move_of_the_host_A": 0.09, "guest_Bader_charge_e": 1.59, "segregation_energy_eV": -0.09}}, {"form": "in place of Cu, on the plane", "such_places_per_nm2": 7.37, "r²SCAN": {"site_without_the_guest": {"neighbours": "12 Cu at a mean 2.54 Å", "Voronoi_volume_A3": 11.5}, "guest_to_neighbours_A": {"Cu": [2.49, 2.49, 2.54, 2.54, 2.56, 2.56, 2.6, 2.6, 2.69, 2.69, 2.7, 2.7]}, "guest_Voronoi_volume_A3": 12.3, "largest_move_of_the_host_A": 0.08, "guest_Bader_charge_e": 1.58, "segregation_energy_eV": 0.0}}, {"form": "in place of Cu, 3.2 Å from the plane", "such_places_per_nm2": 7.37, "r²SCAN": {"site_without_the_guest": {"neighbours": "12 Cu at a mean 2.53 Å", "Voronoi_volume_A3": 11.4}, "guest_to_neighbours_A": {"Cu": [2.54, 2.54, 2.55, 2.56, 2.57, 2.57, 2.58, 2.58, 2.58, 2.59, 2.66, 2.71]}, "guest_Voronoi_volume_A3": 12.2, "largest_move_of_the_host_A": 0.1, "guest_Bader_charge_e": 1.58, "segregation_energy_eV": 0.03}}, {"form": "in place of Cu, 0.6 Å from the plane", "such_places_per_nm2": 7.37, "r²SCAN": {"site_without_the_guest": {"neighbours": "11 Cu at a mean 2.51 Å", "Voronoi_volume_A3": 11.6}, "guest_to_neighbours_A": {"Cu": [2.51, 2.51, 2.51, 2.52, 2.54, 2.54, 2.58, 2.58, 2.6, 2.6, 2.77]}, "guest_Voronoi_volume_A3": 12.5, "largest_move_of_the_host_A": 0.11, "guest_Bader_charge_e": 1.58, "segregation_energy_eV": 0.03}}, {"form": "in place of Cu, 1.6 Å from the plane (the tightest site)", "such_places_per_nm2": 7.37, "r²SCAN": {"site_without_the_guest": {"neighbours": "12 Cu at a mean 2.52 Å", "Voronoi_volume_A3": 11.3}, "guest_to_neighbours_A": {"Cu": [2.49, 2.49, 2.55, 2.55, 2.57, 2.57, 2.57, 2.57, 2.61, 2.61, 2.68, 2.71]}, "guest_Voronoi_volume_A3": 12.1, "largest_move_of_the_host_A": 0.09, "guest_Bader_charge_e": 1.58, "segregation_energy_eV": 0.1}}], "lowest_form": {"segregation_energy_eV": {"r²SCAN": -0.5, "PBEsol": -0.51, "RPBE": -0.43}, "agreement": "The methods agree on the sign. In r²SCAN, PBEsol and RPBE the boundary binds the guest. They span 0.08 eV, or 16% of the largest."}, "cohesion": {"method": "The cell is parted at the weakest cut that was found for the clean boundary (others may be as weak) by 13 Å of vacuum, with a dipole correction, and relaxed. The change in the work of separation is the guest's energy on the faces less that in its lowest form at the boundary (Rice and Wang's measure), so a positive one strengthens it and a negative one embrittles it. This is ideal brittle parting, with no plasticity, and it matters only as far as the guest gathers there. r²SCAN relaxed 5 of the potential's forms on the faces.", "lab_check": "This sort passed its lab check, of the sign of a guest's effect on cohesion in metals. Most of those measurements are loose, and the size of the change is unchecked.", "with_the_guest_in_its_lowest_form_on_or_just_under_either_face": {"form": "in place of Cu, 1.0 Å beneath the outermost plane of a face, though open to the vacuum", "r²SCAN": {"site_without_the_guest": {"neighbours": "9 Cu at a mean 2.54 Å"}, "guest_off_that_site_A": 0.45, "guest_to_neighbours_A": {"Cu": [2.64, 2.64, 2.65, 2.75, 2.75, 2.78, 2.78, 2.86, 2.86]}, "largest_move_of_the_host_A": 0.11, "guest_Bader_charge_e": 1.5, "change_in_work_function_eV": -0.08, "segregation_energy_eV": -0.79}, "change_in_work_of_separation_eV_per_guest": {"r²SCAN": -0.29, "PBEsol": -0.32, "RPBE": -0.09}, "at_this_coverage": {"r²SCAN": {"J_m2": -0.04, "percent_of_the_clean_work": -1.4}}, "agreement": "The methods agree on the sign. In r²SCAN, PBEsol and RPBE it lowers the work of separation of the boundary. They span 0.23 eV, or 72% of the largest."}, "with_the_guest_left_where_that_cut_finds_it": {"form": "in place of Cu, 1.7 Å beneath the outermost plane of a face, though open to the vacuum", "r²SCAN": {"site_without_the_guest": {"neighbours": "10 Cu at a mean 2.57 Å"}, "guest_off_that_site_A": 0.44, "guest_to_neighbours_A": {"Cu": [2.6, 2.63, 2.63, 2.65, 2.65, 2.73, 2.73, 2.85, 2.95, 2.96]}, "largest_move_of_the_host_A": 0.19, "guest_Bader_charge_e": 1.53, "change_in_work_function_eV": -0.01, "segregation_energy_eV": -0.63}, "change_in_work_of_separation_eV_per_guest": {"r²SCAN": -0.12, "PBEsol": -0.15, "RPBE": -0.01}, "at_this_coverage": {"r²SCAN": {"J_m2": -0.02, "percent_of_the_clean_work": -0.6}}, "agreement": "In r²SCAN and PBEsol it lowers the work of this parting, which isn't the easiest. In RPBE the value is within 0.05 eV of zero. They span 0.14 eV, or 93% of the largest."}}, "structure": {"about": "The lowest form at the boundary, relaxed in r²SCAN, in Å, from the guest outwards. The boundary is normal to z.", "cell": [[10.113, 0.0, 0.0], [5.057, 10.727, 0.0], [0.0, 0.0, 22.992]], "atoms": "Mg 0.00 0.00 0.00; Cu 2.61 0.00 -0.02; Cu -2.61 0.01 -0.02; Cu 0.00 -2.40 -1.18; Cu 0.00 2.65 0.39; Cu -1.27 -2.17 1.02; Cu 1.27 -2.17 1.02; Cu -1.27 1.32 2.02; Cu 1.27 1.32 2.02; Cu 0.00 -0.77 2.62; Cu 1.28 1.77 -1.64; Cu -1.28 1.77 -1.64; Cu 1.28 -0.55 -2.36; Cu -1.28 -0.55 -2.36; Cu 2.51 -2.34 -1.15; Cu -2.52 -2.34 -1.15; Cu 2.52 2.59 0.38; Cu -2.52 2.59 0.38; Cu -2.51 -0.75 2.57; Cu 2.51 -0.75 2.57; Cu 0.00 1.18 -3.77; Cu 0.00 1.13 4.17; Cu -3.79 -2.11 1.00; Cu 3.80 -2.11 1.00; Cu 3.79 1.27 1.98; Cu -3.79 1.27 1.98; Cu 1.26 -4.29 -0.15; Cu -1.27 -4.29 -0.15; Cu 3.80 1.75 -1.61; Cu -3.80 1.75 -1.61; Cu 3.79 -0.55 -2.33; Cu -3.80 -0.55 -2.33; Cu 1.27 4.19 -1.05; Cu -1.27 4.19 -1.05; Cu 0.00 3.32 3.04; Cu 1.26 -2.92 -3.27; Cu -1.27 -2.92 -3.27; Cu 0.00 -1.14 -4.48; Cu 0.00 3.50 -3.07; Cu 0.00 -4.19 2.05; Cu 1.26 -2.74 3.57; Cu -1.26 -2.74 3.57; Cu 2.53 1.18 -3.78; Cu -2.54 1.18 -3.78; Cu 1.27 4.56 1.38; Cu -1.27 4.56 1.38; Cu 2.54 1.12 4.16; Cu -2.54 1.12 4.16; Cu 5.06 0.00 -0.01; Cu 2.53 3.31 3.04; Cu -2.54 3.31 3.04; Cu 0.00 -1.17 5.03; Cu 2.53 -1.14 -4.48; Cu -2.54 -1.14 -4.48; Cu 0.00 -4.78 -2.24; Cu 2.53 -4.18 2.05; Cu -2.53 -4.18 2.05; Cu 2.53 3.49 -3.08; Cu -2.54 3.49 -3.08; Cu -5.06 -2.34 -1.16; Cu 5.06 2.60 0.38; Cu -3.79 -4.26 -0.15; Cu 2.53 -1.17 5.00; Cu -2.53 -1.17 5.00; Cu -5.06 -0.76 2.58; Cu 3.79 4.17 -1.05; Cu -3.79 -2.91 -3.25; Cu 2.52 -4.76 -2.24; Cu -2.53 -4.76 -2.24; Cu -3.79 -2.73 3.56; Cu 3.79 4.54 1.37; Cu 1.26 2.89 -5.21; Cu -1.27 2.89 -5.21; Cu 1.26 0.60 -5.94; Cu -1.27 0.60 -5.94; Cu 1.26 3.03 5.17; Cu -1.27 3.03 5.17; Cu 1.26 0.60 6.23; Cu -1.27 0.60 6.23; Cu -0.01 -3.60 -5.29; Cu 5.05 1.17 -3.78; Cu 0.00 -3.60 5.57; Cu 5.06 1.12 4.15; Cu 5.05 3.30 3.03; Cu 1.26 -5.35 4.03; Cu -1.27 -5.35 4.03; Cu -5.06 -1.14 -4.47; Cu -5.06 -4.16 2.04; Cu 1.26 -1.83 -6.49; Cu -1.27 -1.83 -6.49; Cu 5.05 3.48 -3.08; Cu 2.52 -3.60 -5.29; Cu -2.54 -3.60 -5.29; Cu 1.26 5.27 -4.26; Cu -1.27 5.27 -4.26; Cu 3.79 2.89 -5.22; Cu 3.79 0.60 -5.94; Cu -3.80 0.60 -5.94; Cu 3.79 3.03 5.17; Cu 2.53 -3.60 5.57; Cu -2.53 -3.60 5.57; Cu -5.06 -1.17 5.01; Cu -5.06 -4.76 -2.23; Cu 3.79 0.60 6.23; Cu -3.80 0.60 6.23; Cu 1.26 -1.87 7.03; Cu -1.27 -1.87 7.03; Cu -6.33 -4.26 -0.15; Cu 6.32 4.17 -1.05; Cu -0.01 2.45 7.25; Cu -6.33 -2.91 -3.25; Cu -3.80 -5.34 4.03; Cu 3.79 -1.83 -6.49; Cu -3.80 -1.83 -6.49; Cu -6.33 -2.73 3.56; Cu 3.79 5.27 -4.27; Cu -0.01 2.34 -7.50; Cu -0.01 4.70 -6.35; Cu 6.32 4.54 1.37; Cu -0.01 -0.27 -7.93; Cu 0.00 4.84 6.31; Cu 2.52 2.45 7.25; Cu -2.53 2.45 7.25; Cu -5.06 -3.60 -5.28; Cu 3.79 -1.87 7.03; Cu -3.80 -1.87 7.03; Cu -0.01 -0.10 8.24; Cu 2.52 2.34 -7.50; Cu -2.54 2.34 -7.50; Cu 2.52 4.70 -6.35; Cu -2.53 4.70 -6.35; Cu 2.52 -0.27 -7.93; Cu -2.54 -0.27 -7.93; Cu -5.06 -3.60 5.56; Cu 2.52 4.84 6.31; Cu -2.53 4.84 6.31; Cu 1.26 -4.12 -7.37; Cu -1.27 -4.12 -7.37; Cu 2.52 -0.10 8.25; Cu -2.53 -0.10 8.24; Cu 6.31 2.89 -5.22; Cu 6.32 3.03 5.17; Cu 1.26 -4.18 7.74; Cu -1.27 -4.18 7.74; Cu 5.05 2.45 7.25; Cu -6.32 -5.34 4.03; Cu -3.80 -4.12 -7.37; Cu 1.26 -2.23 -8.91; Cu 6.32 5.27 -4.27; Cu -1.27 -2.23 -8.91; Cu 5.05 2.34 -7.50; Cu 5.05 4.70 -6.35; Cu -5.06 -0.27 -7.93; Cu 5.05 4.83 6.31; Cu -0.01 -2.47 9.18; Cu 1.26 1.76 9.26; Cu -1.27 1.76 9.26; Cu 1.26 4.24 8.44; Cu -1.27 4.24 8.44; Cu -3.80 -4.18 7.74; Cu 1.26 1.12 -9.47; Cu -1.27 1.12 -9.47; Cu 1.26 4.44 -8.49; Cu -1.27 4.44 -8.49; Cu -5.06 -0.10 8.25; Cu 2.52 -2.47 9.18; Cu -2.54 -2.47 9.18; Cu 3.79 -2.23 -8.91; Cu -3.80 -2.23 -8.91; Cu 3.78 1.76 9.27; Cu -3.80 1.76 9.27; Cu 3.79 4.23 8.45; Cu 3.79 1.12 -9.47; Cu -3.80 1.12 -9.47; Cu 3.78 4.44 -8.49; Cu 1.26 -0.67 10.33; Cu -1.27 -0.67 10.33; Cu -0.01 -4.24 -9.55; Cu -6.33 -4.12 -7.37; Cu -0.01 -0.92 -10.53; Cu -0.01 3.14 -10.11; Cu 2.52 -4.24 -9.55; Cu -2.54 -4.24 -9.55; Cu -5.06 -2.47 9.18; Cu -6.33 -4.18 7.74; Cu 2.52 -0.92 -10.53; Cu -2.54 -0.92 -10.53; Cu 2.52 3.14 -10.11; Cu -2.54 3.14 -10.11; Cu -0.01 -4.76 9.91; Cu 3.79 -0.67 10.33; Cu -3.80 -0.67 10.33; Cu -0.01 3.53 10.46; Cu 2.52 -4.76 9.91; Cu -2.54 -4.76 9.91; Cu 2.52 3.53 10.46; Cu -2.54 3.53 10.46; Cu 6.31 4.23 8.45; Cu -0.01 1.24 11.34; Cu 6.31 4.44 -8.49; Cu -5.06 -4.24 -9.55; Cu 2.52 1.24 11.34; Cu -2.54 1.24 11.34; Cu -5.06 -0.92 -10.53; Cu 5.05 3.14 -10.11; Cu 1.26 -3.02 11.47; Cu -1.27 -3.02 11.47; Cu -5.06 -4.76 9.91; Cu 5.05 3.53 10.46; Cu 1.26 5.10 -11.10; Cu -1.27 5.10 -11.10; Cu -3.80 -3.02 11.47; Cu 5.05 1.24 11.34; Cu 3.78 5.10 -11.10; Cu -6.33 -3.02 11.47; Cu 6.31 5.10 -11.10"}, "run_times": ["relaxations with the learned potential PET-MAD, which propose the guest's sites, 3 runs (108 to 216 atoms): 161 to 427 s each on 16 vCPUs (AMD EPYC).", "r²SCAN relaxation, 4 runs (108 to 109 atoms): 95 to 590 s each on 8 vCPUs (AMD EPYC).", "r²SCAN single point, with a search for lower electronic states, in the DFT code (108 atoms): 354 s on 16 vCPUs (AMD EPYC).", "r²SCAN single point, with a search for lower electronic states, in the DFT code, 3 runs (108 to 216 atoms): 30 to 85 s each on one H200.", "PBEsol stresses of the perfect crystal, for its lattice, in the DFT code (1 atoms): 4 s on 16 vCPUs (AMD EPYC).", "PBEsol single point, with a search for lower electronic states, in the DFT code, 2 runs (108 atoms): 319 to 541 s each on 8 vCPUs (AMD EPYC).", "RPBE stresses of the perfect crystal, for its lattice, in the DFT code (1 atoms): 5 s on 16 vCPUs (AMD EPYC).", "RPBE single point, with a search for lower electronic states, in the DFT code, 2 runs (108 atoms): 466 to 658 s each on 8 vCPUs (AMD EPYC).", "r²SCAN relaxation, 9 runs (216 atoms): 226 to 1,117 s each on 16 vCPUs (AMD EPYC, AMD EPYC 9755, Intel Xeon).", "r²SCAN single point, with a search for lower electronic states, in the DFT code, 7 runs (216 atoms): 636 to 2,785 s each on 32 vCPUs (AMD EPYC, Intel Xeon).", "PBEsol single point, with a search for lower electronic states, in the DFT code (216 atoms): 1,032 s on 16 vCPUs (AMD EPYC).", "PBEsol single point, with a search for lower electronic states, in the DFT code, 2 runs (216 atoms): 36 to 44 s each on one H200.", "RPBE single point, with a search for lower electronic states, in the DFT code (216 atoms): 1,524 s on 16 vCPUs (Intel Xeon).", "RPBE single point, with a search for lower electronic states, in the DFT code, 2 runs (216 atoms): 36 to 41 s each on one H200.", "r²SCAN relaxation (216 atoms): 21 s on one H200.", "r²SCAN relaxation, 4 runs (216 atoms): 195 to 374 s each on 32 vCPUs (AMD EPYC, Intel Xeon).", "r²SCAN relaxation, 2 runs (216 to 217 atoms): 17 to 19 s each on one H100.", "r²SCAN single point, with a search for lower electronic states, in the DFT code, 3 runs (216 to 217 atoms): 86 to 100 s each on one H100.", "PBEsol single point, with a search for lower electronic states, in the DFT code, 2 runs (216 atoms): 43 to 44 s each on one H100.", "RPBE single point, with a search for lower electronic states, in the DFT code, 2 runs (216 atoms): 45 s each on one H100."]}